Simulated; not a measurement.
{"reaction": "W((CH3)3CN)2(N(CH3)2)2 + HI → W((CH3)3CN)2(N(CH3)2)I + HN(CH3)2", "what": "Protolysis in the gas: the I of HI takes the place of N(CH3)2 on W, and that leaves with its H.", "abbreviations": {"(CH3)3CN": "tert-butylimido, bound by N"}, "about": "One reaction of two uncharged molecules in the gas. The first is a precursor for atomic layer or chemical vapour deposition, a fragment of one or the product of its earlier exchanges, and the other a co-reactant, etchant, by-product or radical that it may meet. Such reactions run where doses overlap, and are only analogues of those on a surface. The reaction was listed by rule, so the same pair may react faster in another way, and its molecules may never have been made. Each is taken as a monomer, though some, such as BH3 and many of Al's, dimerise. Formulas show which atoms are joined, and no multiple bonds.", "method": {"program": "PySCF 2.15.1, in Gaussian basis sets with density fitting. Elements beyond Kr have scalar-relativistic core potentials, and lighter ones no relativity.", "search": "The learned potential OrbMol-v2 searched each molecule's shapes, conformers and spins. It sought the path from random guesses with the bonds half made, and by drawing the free molecules together, and followed each saddle down on both sides. Isomers of one complex are taken to interconvert freely.", "structures": "The lowest few forms of each molecule and the lowest path's saddles were relaxed in ωB97X-D3(BJ), in def2-TZVP with def2-SVP on C and H. So were that path's intermediates, and the reactants' complex and the deepest one where the potential binds them by over 34 kJ/mol, in one whole spin. That functional also gave the harmonic vibrations (by finite differences), the dipoles, the Mayer bond orders and the Hirshfeld charges, whose free atoms are spherical, spin-restricted Hartree–Fock ones.", "energies": "Single points on those structures in def2-TZVPD, with no counterpoise correction. ωB97M-V is the main method, and each molecule has the spin that is lowest in it. Open shells are unrestricted, and so is a singlet saddle, pair's complex or molecule with a partly filled d shell, where ωB97X-D3(BJ) finds that lower. Those states were tested for stability only in that functional, from which the others start. The d⁰ molecules of Cr, Ru and Os were tested too, unless a doubt says otherwise, but are taken as open shells only where all four functionals prefer that by 8 kJ/mol or more, since exact exchange favours it. Other singlet molecules are restricted and untested. r²SCAN has no exact exchange, and usually puts barriers too low. Spin–orbit coupling is left out, but for the levels of free O, OH and halogen atoms, which are from separate first-order PBE0 runs in our DFT code.", "thermal_terms": "Ideal gases at 1 bar, of rigid rotors with unscaled harmonic vibrations, each in one conformer. The entropy of modes under about 100 cm⁻¹ is damped by Grimme's formula. All the methods share these terms.", "rates": "Transition-state theory from the free reactants over each saddle, with Eckart's tunnelling. That is in series with their meeting, as hard spheres 5 Å across, and with the products' parting, by detailed balance with such a meeting (or for a single product, with its falling apart at kT/h). They're forward rates, in the limit of high pressure, with any complex in a steady state. An error of 10 kJ/mol changes one eightfold at 300 °C. The shared entropies' error can be tenfold too, and isn't in the spread."}, "known_errors": ["Against measurements on small molecules, ωB97M-V missed three of our five marks. Its reaction enthalpies are off by 7 kJ/mol on average (8%) in 27 cases with no transition metal, which passed, and by 20 (24%) in 14 with one, which missed. Its 16 rates of abstraction are off threefold on average, which passed. Its 12 other rates are off twentyfold, and their changes between like cases by 106%, which missed. The worst are its only two of transition metals: Ti(NMe2)4 with NH3 is ten million times too slow, for no known reason, and Fe(CO)4 with H2, which changes spin, 20,000 times too fast. Its 20 activation energies are off by 7 kJ/mol (42%), which missed. In that order CCSD(T), which lacks that Ti case, is off by 6%, 16%, elevenfold, eightfold and 21%. Four more cases have no calculated rate. Nearly all the rates are of silanes and germanes, and none is of Mo, W, Ru, Rh or Ir, nor of an exchange between centres, a silylation, an addition to an oxo or a transfer of O.", "In 47 random cases with a rate, most of them small, a separate search from other random starts gave one over ten times higher in 1 (2%), by 300,000 times, and over ten times lower in 2.", "DFT refines only the potential's lowest saddle for a stage, unless that fails. "], "molecules": {"W((CH3)3CN)2(N(CH3)2)2": {"spin": "singlet", "reacting_bonds": ["W–N 1.97 Å, order 1.06"], "charges_e": ["W +0.65"], "dipole_D": 0.29, "symmetry_number": 2}, "HI": {"spin": "singlet", "reacting_bonds": ["H–I 1.61 Å, order 0.99"], "dipole_D": 0.51, "symmetry_number": 1}, "W((CH3)3CN)2(N(CH3)2)I": {"spin": "singlet", "reacting_bonds": ["W–I 2.64 Å, order 0.97"], "charges_e": ["W +0.55"], "dipole_D": 3.73, "symmetry_number": 1}, "HN(CH3)2": {"spin": "singlet", "reacting_bonds": ["H–N 1.01 Å, order 0.98"], "dipole_D": 1.07, "symmetry_number": 1}}, "reaction_enthalpy_at_298_K_kJ_mol": {"ωB97M-V": -68.9, "PW6B95-D3(BJ)": -76.2, "PBE0-D3(BJ)": -76.3, "r²SCAN-D4": -71.7, "range": "7.4 kJ/mol, 10% of their mean size", "signs": "agree"}, "of_which_zero_point_kJ_mol": 17.2, "reaction_entropy_at_298_K_J_mol_K": 21.7, "ωB97M-V_reaction_free_energy_at_1_bar_kJ_mol": {"100 °C": -77.3, "200 °C": -79.7, "300 °C": -82.0, "400 °C": -84.1}, "paths": [{"whole_spin": "singlet", "tries": 100, "path": "The lowest found. A lower one may exist.", "stages": [{"no_barrier": "On the potential the free reactants can fall together into the products' complex with no barrier. ωB97X-D3(BJ) single points at 20 places on that approach, from +6 to -177 kJ/mol over those molecules in their lowest spins, show none over 4 kJ/mol, though one between two of them wouldn't show, and that functional and basis tend to bind more than ωB97M-V does."}], "lowest_complexes_found": [{"what": "the products' complex", "enthalpy_over_the_free_reactants_at_298_K_kJ_mol": {"ωB97M-V": -128.2, "PW6B95-D3(BJ)": -134.3, "PBE0-D3(BJ)": -132.2, "r²SCAN-D4": -125.6, "range": "8.7 kJ/mol, 7% of their mean size", "signs": "agree"}, "entropy_at_298_K_J_mol_K": -183.2, "parting": ["W–N 2.32 Å, order 0.41", "H–I 2.74 Å, order 0.03"], "forming": ["W–I 2.79 Å, order 0.79", "H–N 1.02 Å, order 0.93"], "charge_on_the_first_reactants_atoms_e": 0.14}]}], "rates": {"no_saddle": "The methods enter only by the reaction's free energy, so their agreement says nothing of the rate's error.", "°C": [100, 200, 300, 400], "log10_rate_constant_cm3_per_molecule_and_s": {"hard spheres": [-9.7, -9.6, -9.6, -9.5]}, "ωB97M-V_log10_chance_per_collision": [0.0, 0.0, 0.0, 0.0], "ωB97M-V_limited_at_300_°C_by": "the reactants' meeting, so this is only a ceiling, and the need to line up can make the real rate far lower"}, "run_times": ["search over shapes, conformers and spins, with the learned potential OrbMol-v2, 2 runs (39 to 47 atoms): 135 to 465 s each on 16 vCPUs (AMD EPYC, Intel Xeon).", "ωB97X-D3(BJ) relaxations and vibrations, and single points in four functionals, in PySCF, 2 runs (39 to 47 atoms): 5,953 to 10,201 s each on 32 vCPUs (AMD EPYC).", "search over shapes, conformers and spins, with the learned potential OrbMol-v2, 2 runs (2 to 10 atoms): 7 to 25 s each on 4 vCPUs (AMD EPYC, Intel Xeon).", "ωB97X-D3(BJ) relaxations and vibrations, and single points in four functionals, in PySCF, 2 runs (2 to 10 atoms): 11 to 95 s each on 4 vCPUs (AMD EPYC).", "search for a reaction's path, with the learned potential OrbMol-v2 (49 atoms): 4,073 s on 16 vCPUs (AMD EPYC).", "ωB97X-D3(BJ) single points along a path, in PySCF (49 atoms): 1,858 s on 32 vCPUs (Intel Xeon).", "ωB97X-D3(BJ) relaxation of a complex, its vibrations, and single points in four functionals, in PySCF (49 atoms): 20,826 s on 32 vCPUs (AMD EPYC)."]}